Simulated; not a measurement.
{"material": "Pnma GdGaO₃(100) on Fm-3m Na₂Te(110)", "family": "junctions of semiconductors and insulators", "design": {"substrate": "Na2Te", "film": "GdGaO3", "fit": 1}, "method": "One abrupt interface between two stoichiometric slabs in vacuum, at 0 K, with the film strained to the substrate. Indices are on the axes of each space group's standard setting. Each crystal was relaxed beforehand in r²SCAN+rVV10 in VASP. The learned potential PET-MAD ranked its faces and endings, and with D3 chose the arrangement, and but for magnetic metals and some other magnets set the film's thinning and inner displacements and each slab's far face, which DFT holds as they are. r²SCAN+rVV10 in our DFT code (PAW, 480 eV, dipole correction) relaxed up to 6 Å on each side of the interface, and the same atoms of each slab alone, for up to three pairs of endings. The values are those of the pair with the highest work of separation less the cost of its two cuts, which is the potential's less what the bare slabs gain in DFT. Band edges are those of the unstrained bulk crystals in HSE06, plus any spin–orbit shift from r²SCAN in VASP, lined up by the atoms' potentials in each slab's middle, and followed to the interface along any field there.", "check_against_measurements": {"summary": "The valence offsets were compared with published measurements on 103 pairs, whatever face was measured, and the conduction offsets on 40, many of them derived from measured gaps. They were 0.91 and 0.93 eV off (root mean square). Half of the valence offsets were within 0.38 eV, but 19 missed by over 1 eV, and the worst by 3.9 eV. Sorted afterwards, those with a face that is said to be made neutral by a partly filled plane, or with a warning of a field, did no better than predicting no change, and those with a gap of over 6 eV were about 1.2 eV off. The work and the dipole are unchecked. About a fifth of the library was added after this comparison: most of its magnets, ordered alloys and semimetals, every crystal of over 24 atoms, and those with Pr, Nd or a noble gas.", "properties": {"valence offset": {"bar": "missed, with a mean error in a change of 0.92 eV, against a bar of 0.35 and 1.76 for predicting no change", "least_change_taken_as_resolved": "0.95 eV"}, "conduction offset": {"bar": "missed, with a mean error in a change of 0.70 eV, against a bar of 0.35 and 1.42 for predicting no change", "least_change_taken_as_resolved": "0.95 eV"}}}, "known_limit": "Where our DFT code holds a lanthanide's 4f shell in the core, it uses pslibrary's PAW files with an added f projector. That projector was set by agreement with VASP, so a repeat in VASP isn't wholly independent. Our DFT code often warns that a k-mesh, which is shifted off Γ, lacks the crystal's symmetry. For 107 bulk crystals with that warning, the HSE06 gaps were within 0.1 eV of VASP's. Its effect on the slabs is untested.", "warnings": ["The 4f electrons of Gd are held in the core, as for a trivalent atom, by pslibrary's PAW files with an added f projector that was set by agreement with VASP.", "Nothing tests how far the two crystals would react in time, or whether this interface could be grown. Other faces, endings or oxygen contents can give very different values."], "substrate": {"formula": "Na2Te", "space_group": "Fm-3m", "lattice_lengths_A": [7.223, 7.223, 7.223], "face": "(110)", "cells_in_the_ending": 1, "outer_planes_before_relaxing": "Na₂Te, Na₂Te at 2.6 Å", "on_the_relaxed_bare_face": "each element's outermost atom lies at a depth of 0.0 Å for Te and 0.1 Å for Na", "hse06_gap_eV": 2.72, "r2scan_rvv10_gap_without_spin_orbit_coupling_eV": 2.66, "spin_orbit_coupling_included": true, "bare_ionisation_energy_eV": 5.07, "bare_electron_affinity_eV": 2.35}, "film": {"formula": "GdGaO3", "space_group": "Pnma", "lattice_lengths_A": [5.528, 7.578, 5.285], "face": "(100)", "cells_in_the_ending": 1, "outer_planes_before_relaxing": "O₂, GdO at 0.8 Å, Ga₂O at 1.2 Å, Gd at 1.5 Å", "on_the_relaxed_bare_face": "each element's outermost atom lies at a depth of 0.0 Å for O, 0.4 Å for Gd and 0.9 Å for Ga", "note": "The lattice lengths are the unstrained crystal's, and the bare levels the strained film's.", "hse06_gap_eV": 5.82, "r2scan_rvv10_gap_without_spin_orbit_coupling_eV": 4.77, "spin_orbit_coupling_included": true, "bare_ionisation_energy_eV": 7.75, "bare_electron_affinity_eV": 1.92}, "fit": "1 cell of GdGaO₃(100) on 1 of Na₂Te(110), with [001] along [1-10], in 36.9 Å² and 94 atoms; the film is strained by −3.4% and −4.7% in the plane and +4.0% along its normal", "values": {"valence_offset_eV": -2.35, "conduction_offset_eV": 0.76, "work_of_separation_J_per_m2": 1.14, "shortest_distance_across_A": 2.23, "interface_dipole_eV": 0.33, "alignment": "straddling (type I), with the lower conduction edge in Na₂Te and the higher valence edge in Na₂Te"}, "standard_errors": {}, "definitions": {"valence_offset_eV": "The film's valence edge less the substrate's.", "conduction_offset_eV": "The film's conduction edge less the substrate's.", "work_of_separation_J_per_m2": "The energy to part the interface into two relaxed slabs, with the film still strained.", "shortest_distance_across_A": "The shortest distance between an atom of the substrate and one of the film.", "interface_dipole_eV": "How far joining raises the film's levels against the substrate's, from where a common vacuum level puts them."}, "search": ["the learned potential PET-MAD, with D3's dispersion, relaxed 32 placings, and has a work of separation of 1.24 J/m² for this one", "Na₂Te ends, before relaxing and in one cell of its face, in Na₂Te, Na₂Te at 2.6 Å", "GdGaO₃ ends, before relaxing and in one cell of its face, in O₂, GdO at 0.8 Å, Ga₂O at 1.2 Å, Gd at 1.5 Å", "the potential has no spin, and was given Y in place of Gd"], "other_endings": [], "bonding": "shortest distance across 2.23 Å (O–Na, the film's atom first); contacts within 1.17 times their covalent radii and 0.7 Å of both atoms' shortest: O–Na 5.4 per nm² at 2.23 Å, Gd–Te 2.7 per nm² at 3.09 Å", "structure": {"cell_A": [[5.108, 0.0, 0.0], [0.0, 7.223, 0.0], [0.0, 0.0, 53.76]], "symbols": "Na Na Te Na Na Te Na Na Te Na Na Te Na Na Te Na Na Te Na Na Te Na Na Te O O Gd O Ga Ga O Gd O O O O Gd O Ga Ga O Gd O O O O Gd O Ga Ga O Gd O O O O Gd O Ga Ga O Gd O O O O Gd O Ga Ga O Gd O O O O Gd O Ga Ga O Gd O O O O Gd O Ga Ga O Gd O O", "substrate_atoms": 24, "positions_from_the_learned_potential_A": [[0.01, 5.24, 7.43], [0.01, 1.99, 7.43], [2.56, 3.61, 7.37], [2.56, 1.82, 9.87], [2.55, 5.4, 9.87], [5.11, 0.0, 9.81], [0.0, 5.42, 12.42], [0.0, 1.81, 12.42], [2.55, 3.61, 12.42], [2.55, 1.81, 14.97], [2.55, 5.42, 14.97], [0.0, 0.0, 14.97], [0.0, 5.42, 17.52], [0.0, 1.81, 17.52], [2.55, 3.61, 17.52], [2.55, 1.81, 20.08], [2.55, 5.42, 20.08], [0.0, 0.0, 20.08], [0.0, 5.4, 22.6], [5.11, 1.83, 22.6], [2.56, 3.61, 22.61], [2.58, 1.87, 25.17], [2.58, 5.35, 25.18], [0.06, 0.0, 25.06], [4.74, 5.6, 46.39], [4.74, 1.66, 46.39], [3.94, 3.63, 45.88], [1.91, 0.02, 45.86], [1.25, 1.71, 45.42], [1.25, 5.55, 45.42], [1.17, 3.63, 45.61], [3.95, 0.02, 45.16], [2.93, 5.06, 44.36], [2.93, 2.2, 44.36], [0.44, 5.78, 43.69], [0.43, 1.47, 43.69], [1.52, 3.63, 43.11], [3.38, 0.02, 42.87], [3.92, 1.81, 42.65], [3.92, 5.44, 42.65], [4.47, 3.63, 42.47], [1.27, 0.02, 42.17], [2.34, 5.05, 41.52], [2.34, 2.21, 41.52], [4.89, 5.83, 40.9], [4.89, 1.43, 40.91], [3.81, 3.63, 40.23], [1.9, 0.02, 39.97], [1.36, 1.82, 39.78], [1.36, 5.43, 39.78], [0.83, 3.63, 39.6], [4.03, 0.02, 39.34], [2.94, 5.04, 38.66], [2.94, 2.22, 38.66], [0.39, 5.83, 38.03], [0.39, 1.43, 38.03], [1.47, 3.63, 37.35], [3.39, 0.02, 37.09], [3.92, 1.82, 36.91], [3.92, 5.43, 36.91], [4.45, 3.63, 36.72], [1.26, 0.02, 36.46], [2.34, 5.04, 35.78], [2.34, 2.21, 35.79], [4.89, 5.83, 35.16], [4.89, 1.43, 35.16], [3.81, 3.63, 34.48], [1.9, 0.02, 34.22], [1.36, 1.82, 34.03], [1.36, 5.43, 34.03], [0.83, 3.63, 33.85], [4.03, 0.02, 33.59], [2.94, 5.04, 32.91], [2.94, 2.22, 32.91], [0.39, 5.81, 32.28], [0.38, 1.44, 32.28], [1.45, 3.63, 31.66], [3.37, 0.02, 31.34], [3.91, 1.83, 31.16], [3.91, 5.42, 31.16], [4.46, 3.63, 30.92], [1.22, 0.02, 30.71], [2.29, 5.05, 30.12], [2.29, 2.2, 30.12], [4.88, 5.8, 29.4], [4.88, 1.45, 29.4], [3.84, 3.63, 28.67], [1.71, 0.02, 28.41], [1.44, 1.93, 28.41], [1.44, 5.32, 28.41], [0.77, 3.63, 27.93], [3.91, 0.02, 27.88], [3.0, 5.22, 27.37], [3.0, 2.03, 27.37]], "relaxed_positions_A": [[0.01, 5.24, 7.43], [0.01, 1.99, 7.43], [2.56, 3.61, 7.37], [2.56, 1.82, 9.87], [2.55, 5.4, 9.87], [5.11, 0.0, 9.81], [0.0, 5.42, 12.42], [0.0, 1.81, 12.42], [2.55, 3.61, 12.42], [2.55, 1.81, 14.97], [2.55, 5.42, 14.97], [0.0, 0.0, 14.97], [0.0, 5.42, 17.52], [0.0, 1.81, 17.52], [2.55, 3.61, 17.52], [2.55, 1.81, 20.08], [2.55, 5.42, 20.08], [0.0, 0.0, 20.08], [0.01, 5.4, 22.59], [5.11, 1.83, 22.59], [2.56, 3.61, 22.62], [2.59, 1.87, 25.19], [2.59, 5.36, 25.19], [0.08, 0.0, 25.05], [4.73, 5.6, 46.46], [4.73, 1.66, 46.46], [3.93, 3.63, 45.95], [1.9, 0.02, 45.93], [1.23, 1.71, 45.49], [1.24, 5.55, 45.49], [1.16, 3.63, 45.68], [3.94, 0.02, 45.24], [2.92, 5.06, 44.44], [2.92, 2.2, 44.44], [0.42, 5.78, 43.76], [0.42, 1.47, 43.76], [1.51, 3.63, 43.18], [3.37, 0.02, 42.95], [3.9, 1.81, 42.73], [3.9, 5.44, 42.73], [4.46, 3.63, 42.54], [1.26, 0.02, 42.24], [2.33, 5.05, 41.59], [2.33, 2.21, 41.59], [4.88, 5.83, 40.98], [4.88, 1.43, 40.98], [3.8, 3.63, 40.3], [1.88, 0.02, 40.04], [1.35, 1.82, 39.85], [1.35, 5.43, 39.85], [0.82, 3.63, 39.67], [4.01, 0.02, 39.41], [2.93, 5.04, 38.73], [2.93, 2.21, 38.73], [0.38, 5.83, 38.1], [0.38, 1.43, 38.1], [1.46, 3.63, 37.43], [3.38, 0.02, 37.16], [3.91, 1.82, 36.98], [3.91, 5.43, 36.98], [4.44, 3.63, 36.8], [1.25, 0.02, 36.53], [2.33, 5.04, 35.86], [2.33, 2.21, 35.86], [4.88, 5.83, 35.23], [4.88, 1.43, 35.23], [3.8, 3.63, 34.55], [1.88, 0.02, 34.29], [1.35, 1.82, 34.1], [1.35, 5.43, 34.1], [0.82, 3.63, 33.92], [4.01, 0.02, 33.66], [2.93, 5.04, 32.98], [2.93, 2.21, 32.98], [0.38, 5.8, 32.35], [0.38, 1.46, 32.35], [1.45, 3.63, 31.7], [3.39, 0.02, 31.38], [3.91, 1.83, 31.22], [3.91, 5.42, 31.22], [4.42, 3.63, 31.01], [1.21, 0.02, 30.75], [2.3, 5.08, 30.15], [2.3, 2.17, 30.15], [4.88, 5.78, 29.45], [4.88, 1.47, 29.45], [3.83, 3.63, 28.71], [1.65, 0.02, 28.4], [1.43, 1.92, 28.44], [1.43, 5.33, 28.44], [0.79, 3.63, 27.99], [3.92, 0.01, 27.88], [2.99, 5.23, 27.38], [2.99, 2.02, 27.38]], "largest_force_eV_per_A": 0.024}, "notes_on_the_results": {"warnings": ["In the slab of GdGaO₃, the elements' potentials have shifted from the bulk's by amounts that differ by 0.47 eV, and their mean places its edges."]}, "run_times": ["structure search with the learned potential PET-MAD and D3 (94 atoms): 148 s on 16 vCPUs (Intel Xeon).", "r²SCAN+rVV10 potentials and edges of a bulk crystal in our DFT code (3 atoms): 5 s on 16 vCPUs (AMD EPYC).", "HSE06 band edges of a bulk crystal in our DFT code (3 atoms): 6 s on 16 vCPUs (AMD EPYC).", "r²SCAN+rVV10 potentials and edges of a bulk crystal in our DFT code (20 atoms): 6 s on 16 vCPUs (AMD EPYC).", "HSE06 band edges of a bulk crystal in our DFT code (20 atoms): 21 s on 60 vCPUs (AMD EPYC).", "r²SCAN+rVV10 relaxation of a slab in our DFT code, 2 runs (70 to 94 atoms): 597 to 748 s each on 16 vCPUs (Intel Xeon).", "r²SCAN+rVV10 single point of a slab in our DFT code, 2 runs (70 to 94 atoms): 161 to 584 s each on 16 vCPUs (Intel Xeon).", "r²SCAN+rVV10 relaxation of a slab in our DFT code (24 atoms): 35 s on 16 vCPUs (AMD EPYC).", "r²SCAN+rVV10 single point of a slab in our DFT code (24 atoms): 16 s on 16 vCPUs (AMD EPYC)."]}